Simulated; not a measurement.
{"film": "amorphous In–Ta oxide (In:Ta = 5:1)", "defect": "one H in an oxygen vacancy", "series": "Single H atoms in oxygen vacancies in amorphous In–Ta oxide (In:Ta = 5:1), from site to site", "method": "Plane-wave PAW DFT in our DFT code, at the one k-point (¼, ¼, ¼) and at the film's own fixed lattice. r²SCAN found the structures, with the middle of a smooth cutoff at 330 eV in the searches and then at 540 eV. HSE06, DD-PBE0 and HISS are single points at those structures, at 510 eV. DD-PBE0 has 1/ε∞ = 0.243 of exact exchange, by the film's calculated ε∞, and HISS is a double range-separated hybrid. An even number of electrons was relaxed without spin, and then tested for a lower magnetic state in r²SCAN, but in the hybrids' single points only at saddles with a narrow gap, and where Ta has about a fifth or more of r²SCAN's highest filled level. \"HSE06, relaxed\" is no single point, but has each structure converged again in HSE06. At each charge DFT relaxed starting structures about the site, and for a full shell that stayed there a learned potential proposed more. The lowest form at the site was taken, which needn't be the lowest in the cell. Where hops were searched, it then settled, step by step, into any lower minimum that it reaches with its electrons kept, either over less than 0.2 eV or, if that minimum is no hop away, by a way no higher than its lowest hop. Values are for the settled form unless they say otherwise. No search was made for single electrons on one or two Ta ions, which r²SCAN may not hold. Only forms with the H on metal were searched, and a hydroxyl beside trapped electrons may lie lower, as one did by 1.1 eV in r²SCAN in a cell of amorphous SnO₂. Further electrons count as the defect's if a metal within 4.2 Å of the H has a good share of them, so their trap may be a new bond beside it. Some starts at −1 moved metals, an O or the H by 1 to 3 Å to make room for one, and how fast such a form arises is unknown. The learned potential followed up only the first round of those starts, and only where that gave a new or lower form. A hop moves an O or H by over 1.5 Å to another site, or changes what an H is bonded to. It keeps any trapped electrons at every minimum and saddle on its way, and in r²SCAN has a barrier back of at least 0.15 eV. Its barrier is r²SCAN's highest saddle over the start, with no zero-point energy or correction for images. Where it has several, those within 0.1 eV of that one were tested too, and some lower ones, as where its prefactor is large. Its rate adds the waiting time over any of them that lengthens the wait by a quarter or more in some method. An untested one may still be the slowest. A rate is along that one way, and counts no time in any minimum but the start. A hop's end may fall further. A single hop may be undone, so these aren't the activation energies of diffusion. Climbing-image nudged elastic bands (NEBs) ran towards the likeliest neighbouring minima. A saddle was sought at each hump, and any that converged was relaxed down both sides, until saddles, or NEBs with no hump, joined the two ends, or a few rounds had run. The lowest hops found are given, with each sort of end in turn. Rates are from harmonic transition-state theory with quantum modes and no thermal expansion, times Skodje and Truhlar's tunnelling factor for a parabolic barrier. A prefactor is one saddle's rate divided by exp(−barrier/kT), so it includes the zero-point energy, which the barrier leaves out. Every method's rate has r²SCAN's prefactor, in which any other mode within 15 cm⁻¹ of zero counts as 15. The modes are the whole cell's, at the lower cutoff. Structures and charges are r²SCAN's. A metal counts as bonded to O and to H within 2.65 and 2.45 Å for In and 2.6 and 2.3 Å for Ta. A bond to O is broken or made if it passes that by 0.15 Å on both sides. Coordinates are in Å from the O, the vacant site, the H or the middle of two H.", "film's_making": "The film is modelled by 6 cubic and periodic cells of 160 atoms, with no surface and no hydrogen of their own. They're fully oxidised (In at +3, Ta at +5), so no cation dopes them, and they have no carriers. A learned potential cooled each from a melt, at 30 K/ps from 1,900 to 700 K, at no pressure. Its cations began mixed at random, and cells so small can't show whether they would separate. r²SCAN relaxed the cells to zero pressure, though a cube keeps a shear stress, mostly of 1 to 2 GPa, and aged them: it put a vacancy (neutral, and +2) or a proton at each O, or a hydride beside each metal atom, relaxed, undid that and relaxed again, and kept forms that were over 0.04 eV lower with no O–O or metal–metal bond. A wider search can still find lower ones. A sputtered or ALD film isn't made so, and its structure may differ.", "known_errors": "A random sample of defects was repeated, across some tens of amorphous oxides of In or Sn with various other cations. At the same structures, 55 r²SCAN barriers differed in VASP by 0.04 eV (root mean square; 5% of their mean). Against the RPA at the same structures, 227 barriers differed by 14% of their mean in r²SCAN, 8% in HSE06, 7% in DD-PBE0 and 18% in HISS (root mean squares). On average r²SCAN's were 7% lower, and HISS's 7% higher. The following tests are of the same methods in amorphous In–Ga–Zn oxides, and not in this film. At 34 sites r²SCAN's search was repeated with twice the effort and another seed. Of their 50 lowest barriers, 37 stayed within 0.05 eV. The rest moved by a median of 24%, and three several-fold, mostly as the defect began in another form. At the full cutoff and with opposite finite differences, 12 hops' r²SCAN prefactors moved by 0.08 of a decade (root mean square; 20%), but the harmonic approximation itself wasn't tested. Converged again in cells eight times as large, in r²SCAN at the lower cutoff, 61 barriers moved by 0.10 eV (root mean square; 12% of their mean), and most where the defect rearranges the film widely. Nine more had saddles whose filled level lay over r²SCAN's conduction edge or within 0.3 eV of it, and at least four of those ionised. Even with their electrons kept at the defect, the nine fell by 25% on average (17% in HSE06 at those structures), and two by over 75%.", "lab_check": "Nothing that this method gives for defects in this film has been checked against measurements. Against six measured amorphous oxides with Sn or Mg, HSE06's gaps were on average 31% too narrow, and HISS's and DD-PBE0's 12 and 15% off (root mean squares). What follows is of the same method in oxides of In, Ga and Zn alone. We found no measured barrier or rate that is known to be this defect's, so these values are unchecked. Models of films' anneals and transistors' drift that were built on like calculations have missed their tests against measurements.", "cell": {"atoms": "In50 Ta10 O100", "side_Å": 12.94, "film's_density_g/cm³": 7.25}, "site": "cell 5, site 101 (In2Ta), an O that was chosen at random, apart from its cell's others", "charges": [{"charge": "+1", "start": {"vacant_O_site_in_the_perfect_film": {"its_metals_(and_how_many_O_each_has)": "Ta at 1.99 Å (6 O), In at 2.07 Å (5 O), In at 2.15 Å (6 O)", "Bader_charge_e": -1.28, "electron's_potential_energy_over_the_mean_at_O_eV": 0.07}, "hydrogen_is": "H on metal", "hydrogen": [{"nearest_O_Å": 2.575, "its_metals": "In at 1.80 Å (4 O), Ta at 2.15 Å (5 O)", "Bader_charge_e": -0.46}]}, "search": "36 relaxations at neighbouring places, 27 NEBs and 34 saddles", "ionising": "It can give electrons to the conduction band, as it becomes a hydroxyl. In r²SCAN the lowest such way found has its top 1.69 eV over the start. That is only an upper bound, and has no rate, since the band lies well over its true edge at this k-point.", "hops": [{"hop": "from H on metal to a hydroxyl", "saddles_on_the_way": 1, "H_moves_Å": [1.85], "film's_change": {"furthest_move": "O by 0.56 Å", "move_over_0.5_Å": "1 O", "bonds_broken": "2 In–O", "bonds_made": "1 In–O"}, "saddle": {"its_unstable_mode_moves_most": "H", "hydrogen": [{"nearest_O_Å": 1.518, "its_metals": "In at 1.93 Å (5 O)", "Bader_charge_e": 0.03}], "atoms_within_3.5_Å_of_the_moving_H_xyz": "H 0.00 0.00 0.00; O -0.21 1.34 -0.68; In -0.96 -1.58 0.55; O -1.92 -0.49 -1.61; In -0.44 0.58 -2.68; In -2.54 1.20 -0.38; O -2.70 -0.32 1.06; O 2.45 -0.97 -1.26; O 2.41 1.31 1.07; In 1.34 2.75 -0.14; O -0.62 0.82 3.06; Ta 2.07 -2.51 0.05; In 2.14 0.10 2.67", "imaginary_wavenumber_cm⁻¹": 1131}, "end": {"hydrogen_is": "a hydroxyl", "hydrogen": [{"nearest_O_Å": 0.977, "next_O_Å": 2.66, "between_those_O_Å": 3.06, "nearest_O's_metals": "In at 2.16 Å (6 O), In at 2.19 Å (5 O)", "Bader_charge_e": 0.55}], "trapped_electrons": {"of_the_highest_filled_level": "In with 3 O has 31% (and gains 0.94 e), Ta with 5 O has 6% (and gains 0.16 e)", "closest_of_those_metals": "In–Ta at 3.05 Å, against 3.28 in the perfect film"}}, "end_over_the_start_eV": {"r²SCAN": -0.07, "HSE06": -0.2, "DD-PBE0": -0.18, "HISS": -0.13, "HSE06, relaxed": -0.21}, "barrier_eV": {"r²SCAN": 1.01, "HSE06": 1.05, "DD-PBE0": 1.06, "HISS": 1.26, "HSE06, relaxed": 1.04}, "barrier's_range_across_methods": {"eV": 0.24, "percent_of_their_mean": 22}, "zero-point_change_eV": -0.07, "rates": {"100 °C": {"prefactor_THz": 79.0, "log10_of_the_rate_per_second": {"r²SCAN": 0.2, "HSE06": -0.3, "DD-PBE0": -0.4, "HISS": -3.1, "HSE06, relaxed": -0.2}, "range_in_decades": 3.3, "H's_rate_over_D's": 3.3}, "250 °C": {"prefactor_THz": 33.0, "log10_of_the_rate_per_second": {"r²SCAN": 3.8, "HSE06": 3.4, "DD-PBE0": 3.3, "HISS": 1.4, "HSE06, relaxed": 3.5}, "range_in_decades": 2.3, "H's_rate_over_D's": 2.1}, "400 °C": {"prefactor_THz": 23.0, "log10_of_the_rate_per_second": {"r²SCAN": 5.8, "HSE06": 5.5, "DD-PBE0": 5.5, "HISS": 4.0, "HSE06, relaxed": 5.6}, "range_in_decades": 1.8, "H's_rate_over_D's": 1.8}}}, {"hop": "from H on metal to a hydroxyl", "saddles_on_the_way": 1, "H_moves_Å": [1.86], "film's_change": {"furthest_move": "O by 0.50 Å"}, "saddle": {"its_unstable_mode_moves_most": "H", "hydrogen": [{"nearest_O_Å": 1.334, "next_O_Å": 2.61, "between_those_O_Å": 2.52, "nearest_O's_metals": "In at 2.13 Å (6 O), Ta at 2.20 Å (5 O), In at 2.24 Å (6 O)", "its_metals": "In at 2.14 Å (4 O), Ta at 2.19 Å (5 O)", "Bader_charge_e": 0.07}], "atoms_within_3.5_Å_of_the_moving_H_xyz": "H 0.00 0.00 0.00; O 1.15 0.05 -0.67; In -1.81 -0.75 0.87; Ta 1.17 -1.76 0.58; O 0.43 -2.34 -1.08; O 2.23 -0.52 1.69; O -1.29 2.62 -0.41; O -2.72 0.36 -1.14; In -1.31 1.53 -2.21; O 1.51 2.17 1.49; In 1.40 -1.11 -2.57; In 2.83 1.30 -0.28; O 0.07 -2.54 1.83; O -0.11 0.15 -3.28; In 1.22 0.97 3.11", "imaginary_wavenumber_cm⁻¹": 1362}, "end": {"hydrogen_is": "a hydroxyl", "hydrogen": [{"nearest_O_Å": 0.973, "next_O_Å": 2.49, "between_those_O_Å": 3.43, "nearest_O's_metals": "In at 2.13 Å (6 O), In at 2.28 Å (6 O), Ta at 2.31 Å (5 O)", "Bader_charge_e": 0.58}], "trapped_electrons": {"of_the_highest_filled_level": "In with 4 O has 33% (and gains 0.92 e), Ta with 5 O has 7% (and gains 0.21 e)", "closest_of_those_metals": "In–Ta at 3.05 Å, against 3.28 in the perfect film"}}, "end_over_the_start_eV": {"r²SCAN": 0.58, "HSE06": 0.64, "DD-PBE0": 0.64, "HISS": 0.89, "HSE06, relaxed": 0.62}, "barrier_eV": {"r²SCAN": 1.24, "HSE06": 1.35, "DD-PBE0": 1.35, "HISS": 1.67, "HSE06, relaxed": 1.34}, "barrier's_range_across_methods": {"eV": 0.43, "percent_of_their_mean": 31}, "zero-point_change_eV": -0.1, "rates": {"100 °C": {"prefactor_THz": 720.0, "log10_of_the_rate_per_second": {"r²SCAN": -1.9, "HSE06": -3.4, "DD-PBE0": -3.4, "HISS": -7.7, "HSE06, relaxed": -3.3}, "range_in_decades": 5.8, "H's_rate_over_D's": 4.6}, "250 °C": {"prefactor_THz": 170.0, "log10_of_the_rate_per_second": {"r²SCAN": 2.3, "HSE06": 1.2, "DD-PBE0": 1.2, "HISS": -1.8, "HSE06, relaxed": 1.3}, "range_in_decades": 4.1, "H's_rate_over_D's": 2.3}, "400 °C": {"prefactor_THz": 100.0, "log10_of_the_rate_per_second": {"r²SCAN": 4.8, "HSE06": 3.9, "DD-PBE0": 3.9, "HISS": 1.5, "HSE06, relaxed": 4.0}, "range_in_decades": 3.2, "H's_rate_over_D's": 1.8}}}, {"hop": "H moves among the metals", "saddles_on_the_way": 1, "H_moves_Å": [2.41], "film's_change": {"furthest_move": "O by 1.92 Å", "move_over_0.5_Å": "5 O and 1 In", "bonds_broken": "5 In–O and 1 Ta–O", "bonds_made": "5 In–O"}, "saddle": {"its_unstable_mode_moves_most": "H", "hydrogen": [{"nearest_O_Å": 2.511, "its_metals": "In at 1.93 Å (5 O)", "Bader_charge_e": -0.47}], "atoms_within_3.5_Å_of_the_moving_H_xyz": "H 0.00 0.00 0.00; In -0.83 0.83 -1.53; O -2.42 -0.38 -0.55; O 2.28 -0.87 -0.65; O -1.22 2.39 0.02; In -1.84 -1.54 1.23; Ta 1.53 -2.15 0.69; O 0.52 -2.69 -0.82; O 0.12 -2.20 1.92; O 1.78 1.56 1.83; O 0.23 -0.48 -2.95; In 3.11 0.82 0.08; In 0.71 3.08 0.71; O 2.70 -1.00 1.87", "imaginary_wavenumber_cm⁻¹": 131}, "end": {"hydrogen_is": "H on metal", "hydrogen": [{"nearest_O_Å": 2.51, "its_metals": "In at 1.83 Å (5 O), In at 2.25 Å (5 O)", "Bader_charge_e": -0.45}]}, "end_over_the_start_eV": {"r²SCAN": 1.22, "HSE06": 1.34, "DD-PBE0": 1.33, "HISS": 1.57, "HSE06, relaxed": 1.31}, "barrier_eV": {"r²SCAN": 1.52, "HSE06": 1.6, "DD-PBE0": 1.6, "HISS": 1.76, "HSE06, relaxed": 1.62}, "barrier's_range_across_methods": {"eV": 0.24, "percent_of_their_mean": 15}, "zero-point_change_eV": -0.07, "rates": {"100 °C": {"prefactor_THz": 33.0, "log10_of_the_rate_per_second": {"r²SCAN": -7.1, "HSE06": -8.1, "DD-PBE0": -8.1, "HISS": -10.3, "HSE06, relaxed": -8.3}, "range_in_decades": 3.2, "H's_rate_over_D's": 1.5}, "250 °C": {"prefactor_THz": 24.0, "log10_of_the_rate_per_second": {"r²SCAN": -1.3, "HSE06": -2.0, "DD-PBE0": -2.0, "HISS": -3.6, "HSE06, relaxed": -2.2}, "range_in_decades": 2.3, "H's_rate_over_D's": 1.3}, "400 °C": {"prefactor_THz": 20.0, "log10_of_the_rate_per_second": {"r²SCAN": 1.9, "HSE06": 1.3, "DD-PBE0": 1.3, "HISS": 0.1, "HSE06, relaxed": 1.2}, "range_in_decades": 1.8, "H's_rate_over_D's": 1.2}}}]}], "note_on_the_runs": "A run of rough relaxations has up to four, with the time of all and the steps of the longest.", "run_times": ["rough r²SCAN relaxations of a search, in our DFT code, 9 runs (160 atoms): 567 to 1,233 s each on 4 vCPUs (AMD EPYC, Intel Xeon).", "rough r²SCAN bands, with their saddles and descents, in our DFT code, 27 runs (160 atoms): 385 to 10,174 s each on 4 vCPUs (AMD EPYC, Intel Xeon).", "r²SCAN saddle search and single point, in our DFT code, 4 runs (160 atoms): 618 to 1,057 s each on 8 vCPUs (Intel Xeon).", "single points in HSE06, DD-PBE0, HISS, with the search for lower states, in our DFT code, 6 runs (160 atoms): 46 to 61 s each on one H100.", "HSE06 saddle search and single point, in our DFT code, 3 runs (160 atoms): 38 to 76 s each on one H100.", "r²SCAN relaxation and single point, in our DFT code, 3 runs (160 atoms): 291 to 368 s each on 8 vCPUs (AMD EPYC).", "HSE06 relaxation and single point, in our DFT code, 3 runs (160 atoms): 25 to 31 s each on one H100.", "the whole cell's rough r²SCAN force constants, by finite differences, in our DFT code, 4 runs (160 atoms): 180 to 223 s each on one H100."]}